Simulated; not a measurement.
{"property": "how strain changes a point defect's energies", "host": "3C-SiC", "formula": "SiC", "defect": "Mo on a site of Si", "symbol": "Mo_Si", "method": "Plane-wave PAW DFT, in a supercell of 256 sites with one k-point away from Γ, Gaussian smearing of 0.01 eV and no symmetry, at 0 K and without vibrations, dispersion or spin–orbit coupling. Each charge starts from its own lowest site, structure and spin, which a search of many sites, rebonded shapes and random moves had found in r²SCAN and HSE06, without strain. HSE06 relaxed the atoms to 0.005 eV/Å without strain, and to 0.01 at each strain of the series. DD-r²SCAN and r²SCAN each moved the atoms again, without strain. Each method has its own lattice and elastic constants, and its cutoff's middle is 390 eV in HSE06, 450 eV in DD-r²SCAN and 450 eV in r²SCAN. DD-r²SCAN is a dielectric-dependent global hybrid on r²SCAN, whose 15.3% of exact exchange is the inverse of r²SCAN's optical permittivity. G₀W₀ gives only the slope of the host's gap, on r²SCAN's orbitals and lattice and among 6×6×6 k-points. Each relaxed cell was searched for lower electronic states, with an open shell's net spin held. A strained one starts from the unstrained structure and magnetic order, so another form may come lower under strain. Dipoles come from the stress less the perfect supercell's, averaged over the defect's own symmetry. Charged formation energies have Kumagai and Oba's correction, with r²SCAN's static permittivity and its slope in the strain. Their dipoles take the band edge's own slope, in place of the program's estimated offset.", "known_error": "Against measurements, and as a share of their mean size, HSE06 missed the volumes of 12 dopants in Si, Ge, GaAs and diamond by 20% on average, the pressure shifts of 16 levels in Si, Ge, GaAs and InP by 19%, and the traceless dipoles of 6 defects in Si and diamond by 26%, with every clear sign right. Most of those levels' shifts are largely the band's own. No other host was checked, and so no oxide or nitride.", "definitions": "Strain and stress are positive in tension. The conventional cell's a lies along x and its b in the plane of x and y, and tensors are listed as xx, yy, zz, yz, xz and xy. The elastic dipole is minus the formation energy's slope in the strain, with the atoms' chemical potentials fixed. The relaxation volume is that energy's slope in the pressure, where 1 Å³ is 6.24 meV/GPa. It's the crystal's change of volume at a fixed number of sites. An atom's listed neighbours are only its nearest, and may leave out bonds that are over about a tenth longer. A charged defect's values depend on where its electrons go, and have the Fermi level tied to the valence band's top unless they name the conduction band. Where a strain splits either edge, dipoles and slopes take its mean, while the series takes the highest valence state and the lowest conduction one. Under biaxial strain the crystal is a film on the named plane with a free face, and under uniaxial stress a bar along the named direction with free sides, both by linear elasticity. Slopes are for the printed orientation under each equivalent plane or direction. The series takes at each sign the one that lowers the energy most, as if the defect could turn. Each charge is oriented and turned by itself, so the difference of two charges' printed slopes needn't be a level's.", "notes": [], "host_crystal": {"space_group": "F-43m", "a_b_c_Å": {"HSE06": [4.349, 4.349, 4.349], "DD-r²SCAN": [4.344, 4.344, 4.344], "r²SCAN": [4.357, 4.357, 4.357]}, "volume_per_atom_Å3": {"HSE06": 10.28, "DD-r²SCAN": 10.25, "r²SCAN": 10.34}, "bulk_modulus_GPa": {"HSE06": 232, "DD-r²SCAN": 235, "r²SCAN": 226}, "elastic_constants_in_HSE06_GPa": {"C11": 416, "C12": 140, "C44": 259}, "band_gap_eV": {"HSE06": 2.22, "DD-r²SCAN": 2.6, "r²SCAN": 1.72}, "gap_under_pressure_meV_per_GPa": {"HSE06": -2.6, "DD-r²SCAN": -1.9, "r²SCAN": -2.8, "G₀W₀": -0.7}, "dipole_to_add_per_unit_charge_for_the_conduction_band_in_HSE06_eV": [-0.6, -0.6, -0.6, 0.0, 0.0, 0.0]}, "states": [{"charge": 2, "net_spin_μB": 0, "structure_in_HSE06": {"point_group_within_0.04_Å": "-43m", "in_words": "One Mo has 4 C at 1.94 Å, and lies on a site of Si, which in the perfect crystal has 4 neighbours at a mean 1.88 Å.", "nearest_atoms_Å": ["Mo 0.00 0.00 0.00", "C -1.12 1.12 -1.12", "C -1.12 -1.12 1.12", "C 1.12 1.12 1.12", "C 1.12 -1.12 -1.12"]}, "Bader_charges_and_volumes_in_HSE06": "Mo +1.78 e and 11.6 Å³; the perfect host's C -2.86 e and 16.3 Å³; the perfect host's Si +2.86 e and 4.3 Å³", "elastic_dipole_eV": {"HSE06": [7.0, 7.0, 7.0, 0.0, 0.0, 0.0], "DD-r²SCAN": [7.3, 7.3, 7.3, 0.0, 0.0, 0.0], "r²SCAN": [7.6, 7.6, 7.6, 0.0, 0.0, 0.0]}, "relaxation_volume_Å3": {"HSE06": 4.8, "DD-r²SCAN": 5.0, "r²SCAN": 5.4}, "relaxation_volume_with_the_Fermi_level_at_the_conduction_band_Å3": {"HSE06": 4.0, "DD-r²SCAN": 4.4, "r²SCAN": 4.5}, "slopes_of_the_formation_energy": {"meV_per_%_of_biaxial_strain": {"(0 0 1), (0 1 0), (1 0 0)": {"HSE06": -93, "DD-r²SCAN": -99, "r²SCAN": -102}}, "meV_per_%_of_strain_under_uniaxial_stress": {"[1 1 0], [1 -1 0], [1 0 -1], [0 1 1], [0 1 -1], [1 0 1]": {"HSE06": -49, "DD-r²SCAN": -52, "r²SCAN": -54}}}}, {"charge": 1, "net_spin_μB": 1, "structure_in_HSE06": {"point_group_within_0.04_Å": "-42m", "in_words": "One Mo has 4 C at 1.98 Å, and lies on a site of Si, which in the perfect crystal has 4 neighbours at a mean 1.88 Å. The largest moments, in μB, are 0.75 on Mo.", "nearest_atoms_Å": ["Mo 0.00 0.00 0.00", "C 1.17 1.13 1.13", "C 1.17 -1.13 -1.13", "C -1.17 1.13 -1.13", "C -1.17 -1.13 1.13"]}, "Bader_charges_and_volumes_in_HSE06": "Mo +1.64 e and 12.2 Å³", "elastic_dipole_eV": {"HSE06": [10.6, 7.4, 7.4, 0.0, 0.0, 0.0], "DD-r²SCAN": [10.9, 7.8, 7.8, 0.0, 0.0, 0.0], "r²SCAN": [10.7, 7.8, 7.8, 0.0, 0.0, 0.0]}, "relaxation_volume_Å3": {"HSE06": 5.8, "DD-r²SCAN": 6.0, "r²SCAN": 6.2}, "relaxation_volume_with_the_Fermi_level_at_the_conduction_band_Å3": {"HSE06": 5.4, "DD-r²SCAN": 5.7, "r²SCAN": 5.7}, "slopes_of_the_formation_energy": {"meV_per_%_of_biaxial_strain": {"(0 0 1), (0 1 0)": {"HSE06": -130, "DD-r²SCAN": -136, "r²SCAN": -135}, "(1 0 0)": {"HSE06": -77, "DD-r²SCAN": -85, "r²SCAN": -86}}, "meV_per_%_of_strain_under_uniaxial_stress": {"[1 1 0], [1 -1 0], [1 0 -1], [1 0 1]": {"HSE06": -69, "DD-r²SCAN": -72, "r²SCAN": -71}, "[0 1 1], [0 1 -1]": {"HSE06": -41, "DD-r²SCAN": -45, "r²SCAN": -46}}}}, {"charge": 0, "net_spin_μB": 2, "structure_in_HSE06": {"point_group_within_0.04_Å": "-43m", "in_words": "One Mo has 4 C at 2.02 Å, and lies on a site of Si, which in the perfect crystal has 4 neighbours at a mean 1.88 Å. The largest moments, in μB, are 1.49 on Mo.", "nearest_atoms_Å": ["Mo 0.00 0.00 0.00", "C 1.17 1.17 1.17", "C 1.17 -1.17 -1.17", "C -1.17 1.17 -1.17", "C -1.17 -1.17 1.17"]}, "Bader_charges_and_volumes_in_HSE06": "Mo +1.47 e and 12.8 Å³", "elastic_dipole_eV": {"HSE06": [10.8, 10.8, 10.8, 0.0, 0.0, 0.0], "DD-r²SCAN": [11.2, 11.2, 11.2, 0.0, 0.0, 0.0], "r²SCAN": [10.7, 10.7, 10.7, 0.0, 0.0, 0.0]}, "relaxation_volume_Å3": {"HSE06": 7.5, "DD-r²SCAN": 7.7, "r²SCAN": 7.6}, "slopes_of_the_formation_energy": {"meV_per_%_of_biaxial_strain": {"(0 0 1), (0 1 0), (1 0 0)": {"HSE06": -143, "DD-r²SCAN": -151, "r²SCAN": -145}}, "meV_per_%_of_strain_under_uniaxial_stress": {"[1 1 0], [1 -1 0], [1 0 -1], [0 1 1], [0 1 -1], [1 0 1]": {"HSE06": -76, "DD-r²SCAN": -80, "r²SCAN": -77}}}}], "levels": [{"transition": "(+2/+1)", "above_the_valence_band_eV": {"HSE06": 0.62, "DD-r²SCAN": 0.72, "r²SCAN": 0.37}, "growth_of_its_distance_from_the_valence_band_meV_per_GPa": {"HSE06": 6, "DD-r²SCAN": 6, "r²SCAN": 5}, "growth_of_its_distance_from_the_conduction_band_meV_per_GPa": {"HSE06": -9, "DD-r²SCAN": -8, "r²SCAN": -8}}, {"transition": "(+1/0)", "above_the_valence_band_eV": {"HSE06": 1.27, "DD-r²SCAN": 1.33, "r²SCAN": 0.92}, "growth_of_its_distance_from_the_valence_band_meV_per_GPa": {"HSE06": 10, "DD-r²SCAN": 10, "r²SCAN": 9}, "growth_of_its_distance_from_the_conduction_band_meV_per_GPa": {"HSE06": -13, "DD-r²SCAN": -12, "r²SCAN": -12}}], "agreement_of_the_methods": "Each of the defect's volumes and slopes has 3 methods. Of the 17 that aren't close to zero, they agree on every sign, and their range is a median 9% of the largest size. They agree on the order of the charges' volumes.", "series_in_HSE06": {"hydrostatic_pressure": {"volume_change_%": [-1.5, 0.0, 1.5], "pressure_GPa": [3.59, 0.0, -3.38], "band_gap_eV": [2.214, 2.224, 2.232], "charge_+2": {"change_in_formation_energy_meV": [109, 0, -104], "the_same_at_the_conduction_band_meV": [89, 0, -87], "mean_distance_from_Mo_to_its_4_nearest_C_Å": [1.933, 1.94, 1.946]}, "charge_+1": {"change_in_formation_energy_meV": [130, 0, -125], "the_same_at_the_conduction_band_meV": [120, 0, -116], "mean_distance_from_Mo_to_its_4_nearest_C_Å": [1.974, 1.981, 1.988]}, "charge_0": {"change_in_formation_energy_meV": [165, 0, -159], "mean_distance_from_Mo_to_its_4_nearest_C_Å": [2.017, 2.025, 2.034]}, "(+2/+1)_above_the_valence_band_eV": [0.643, 0.622, 0.601], "(+1/0)_above_the_valence_band_eV": [1.307, 1.272, 1.237]}, "biaxial_strain_on_(0 0 1)_unless_another_is_named": {"strain_%": [-2.0, -1.0, 0.0, 1.0, 2.0], "stress_GPa": [-9.89, -4.78, 0.0, 4.47, 8.65], "volume_change_per_unit_strain": 1.33, "band_gap_eV": [2.02, 2.123, 2.224, 2.052, 1.89], "rise_of_the_valence_top_beyond_its_mean_slope_meV": [89, 42, 0, 77, 153], "what_spin–orbit_coupling_would_add_to_that_rise_meV": [-1, -1, 0, -5, -6], "charge_+2": {"change_in_formation_energy_meV": [337, 171, 0, 55, 95], "the_same_at_the_conduction_band_meV": [-70, -30, 0, -288, -572], "mean_distance_from_Mo_to_its_4_nearest_C_Å": [1.928, 1.934, 1.94, 1.946, 1.952]}, "charge_+1": {"plane": ["(1 0 0)", "(1 0 0)", null, "(0 0 1)", "(0 0 1)"], "change_in_formation_energy_meV": [222, 114, 0, -63, -138], "the_same_at_the_conduction_band_meV": [19, 13, 0, -235, -471], "mean_distance_from_Mo_to_its_4_nearest_C_Å": [1.969, 1.975, 1.981, 1.988, 1.995]}, "charge_0": {"change_in_formation_energy_meV": [275, 141, 0, -145, -294], "mean_distance_from_Mo_to_its_4_nearest_C_Å": [2.011, 2.018, 2.025, 2.032, 2.04]}, "(+2/+1)_above_the_valence_band_eV": [0.507, 0.565, 0.622, 0.503, 0.389], "(+1/0)_above_the_valence_band_eV": [1.324, 1.298, 1.272, 1.19, 1.115]}, "uniaxial_stress_along_[1 1 0]_unless_another_is_named": {"strain_%": [-1.0, 0.0, 1.0], "stress_GPa": [-5.02, 0.0, 4.76], "volume_change_per_unit_strain": 0.7, "band_gap_eV": [2.122, 2.224, 2.128], "rise_of_the_valence_top_beyond_its_mean_slope_meV": [70, 0, 40], "what_spin–orbit_coupling_would_add_to_that_rise_meV": [-6, 0, -4], "charge_+2": {"change_in_formation_energy_meV": [184, 0, 26], "the_same_at_the_conduction_band_meV": [-20, 0, -165], "mean_distance_from_Mo_to_its_4_nearest_C_Å": [1.937, 1.94, 1.943]}, "charge_+1": {"direction": ["[0 1 1]", null, "[1 1 0]"], "change_in_formation_energy_meV": [106, 0, -34], "the_same_at_the_conduction_band_meV": [4, 0, -129], "mean_distance_from_Mo_to_its_4_nearest_C_Å": [1.978, 1.981, 1.985]}, "charge_0": {"change_in_formation_energy_meV": [73, 0, -78], "mean_distance_from_Mo_to_its_4_nearest_C_Å": [2.022, 2.025, 2.029]}, "(+2/+1)_above_the_valence_band_eV": [0.544, 0.622, 0.562], "(+1/0)_above_the_valence_band_eV": [1.239, 1.272, 1.227]}}, "run_times": ["HSE06 relaxation and search for lower states of the perfect supercell, in the DFT code (256 atoms): 32 s on one H200.", "HSE06 relaxation and search for lower states, in the DFT code, 3 runs (256 atoms): 30 to 73 s each on one H100.", "HSE06 relaxations and searches for lower states under strain of the perfect supercell, in the DFT code, 4 runs (256 atoms): 44 to 83 s each on one H200.", "HSE06 relaxations and searches for lower states under strain of the perfect supercell, in the DFT code (256 atoms): 48 s on one H100.", "HSE06 relaxations and searches for lower states under strain, in the DFT code, 3 runs (256 atoms): 177 to 327 s each on one H100.", "DD-r²SCAN relaxation and search for lower states of the perfect supercell, in the DFT code (256 atoms): 35 s on one H200.", "DD-r²SCAN relaxation and search for lower states, in the DFT code, 3 runs (256 atoms): 41 to 70 s each on one H100.", "r²SCAN relaxation and search for lower states of the perfect supercell, in the DFT code (256 atoms): 128 s on 8 vCPUs (AMD EPYC).", "r²SCAN relaxation and search for lower states, in the DFT code, 3 runs (256 atoms): 183 to 561 s each on 8 vCPUs (AMD EPYC, Intel Xeon)."]}